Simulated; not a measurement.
{"formula": "La2B5", "space_group": "P2_1/c", "property": "orbital make-up of the electronic states", "method": {"name": "r²SCAN, with Löwdin's projections of the states", "program": "our DFT code", "known_error": "In our tests on 61 crystals, our DFT code and VASP agreed within 0.05 eV on a centre and 1 point on a share nine times in ten, but another choice of orbitals often changes a share by 10 to 60% of itself, and typically moves a centre by 0.1 eV, or by 0.3 for an early metal's d and 0.7 for a metal's p."}, "notes": ["Our DFT code projects the states on free atoms' orbitals, made orthogonal by Löwdin's method, and our own script averages over energy, so counts and shares are approximate."], "caution": "The crystal's structure or ground state is in some doubt; see the notes after the results.", "values": {"filled_shells": null, "shares_at_the_fermi_level_percent": null}, "structure": {"cell": {"a": 7.366, "b": 7.413, "c": 7.443, "beta": 99.18}, "sites": [["La", "4e", 0.2357, 0.1868, 0.1409], ["La", "4e", 0.2357, 0.6811, 0.27], ["B", "4e", 0.0868, 0.5014, 0.9455], ["B", "4e", 0.3211, 0.5005, 0.972], ["B", "4e", 0.4978, 0.5404, 0.83], ["B", "4e", 0.4988, 0.1697, 0.4589], ["B", "4e", 0.4998, 0.5949, 0.5948]], "relaxed_in": "r²SCAN", "starting_structure": "a guess, made by putting other elements into another crystal's structure, and relaxing or resizing it with learned potentials"}, "ground_state": {"method": "r²SCAN", "program": "our DFT code", "energy_above_hull_meV_per_atom": 14, "magnetic_order": "ferromagnetic", "kind_of_order_is_decided_in_this_method": false}, "notes_on_the_results": {"notes": ["A run for this analysis departs from the ground state's: a moment differs by 0.23 μB. So one of the two isn't converged, or they are in different states. For that reason its figures, which follow, don't count as the crystal's values. Filled states per atom, of the shells that this analysis covers, with their centre, and in brackets their mean energies around the 10% and the 90% mark: La 5d, 2.0 electrons at −2.93 eV (−8.69 to −0.40); La 4f, 0.2 electrons at −2.34 eV (−6.71 to −0.29); B 2p, 2.3 electrons at −4.33 eV (−10.03 to −1.39). Energies are from the Fermi level, and states are counted down to −12 eV, or −17 for La 5d and B 2p. A shell may have gaps between its marks, and a little weight in a distant band can pull either one far out. The d shell of La is wide enough to take in part of its neighbours' states, so its count can be too high. The f shell of La is empty in the free atom, so what is counted in it is mixed in from other states, and depends much on the projection.", "A run for this analysis departs from the ground state's: a moment differs by 0.23 μB. So one of the two isn't converged, or they are in different states. For that reason its figures, which follow, don't count as the crystal's values. States at the Fermi level, per eV and per atom of each element: La 5d 0.535, La 4f 0.066 and B 2p 0.109. So the states there are 54% La 5d, 7% La 4f, 27% B 2p and 12% in other orbitals. The d shell of La is wide enough to take in part of its neighbours' states, so its share can be too high. The f shell of La is empty in the free atom, so its share depends much on the projection. All the states, of both spins, per eV and atom: 0.284 at the Fermi level. Below it they average 0.293 over 0.3 eV and 0.303 over 1.5 eV, and above it 0.318 and 0.328. Within 1.5 eV of the Fermi level, and averaged over about 0.1 eV, that density is highest (0.49) at the upper end of that range. It is lowest (0.20) at the lower end of that range.", "The remaining notes are on the crystal's structure and ground state.", "The magnetic order is undecided, since a rougher run with opposed spins, which are slight within the atomic spheres, ended near or below parallel spins and wasn't followed up. DFT often gives a metal weak moments that the real one lacks, so this one's may not be real."]}, "run_times": {"this_property": ["Our DFT code, r²SCAN single point with density of states, 2 runs (28 atoms, 9×9×9 k-mesh for the density of states, spin-polarised): 2.7 min (5×5×5 k-mesh) and 11 min (8×8×8 k-mesh) on 16 vCPUs."]}}